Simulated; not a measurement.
{"formula": "AgMnCrS4", "space_group": "Imma", "property": "phonon spectrum", "method": {"name": "harmonic phonons by finite displacements in r²SCAN", "program": "The DFT code for the forces and phonopy 4.13 for the interpolation, with our own scripts for the force constants and sums", "known_error": "In our tests on crystals that r²SCAN makes magnetic metals, the highest optical frequency at Γ, without any longitudinal shift, was typically 4% from the measured one and at worst 19% (12 crystals), but it gave a stable ferromagnet (hcp Co) a large imaginary mode in two programs."}, "notes": ["The force constants are from frozen waves at 5 distinct wavevectors, on a superlattice that is at least 14 Å across.", "The electrons are smeared by 0.15 eV, which weakens any anomaly that comes from the Fermi surface.", "The sums over the modes are given whether or not the crystal survives to each temperature, and leave out anharmonicity, thermal expansion, the electrons' part and the spins' part.", "The k-points can move a metal's low modes far: in our tests a denser mesh raised one by half in one metal, and made a large imaginary one real in another.", "An instability that the Fermi surface causes between the calculated wavevectors could be missed, as could a weak one to a uniform strain.", "The Debye temperature is that of a Debye spectrum with the same mean frequency, and can lie far from the usual one, which rests on the sound waves.", "The dispersion's lines are in the reciprocal axes of the conventional cell, and run from Γ up to the wave that doubles the primitive cell. A point with * is interpolated, which is least sure for the lowest branches, and can make a real mode imaginary.", "Wavevectors q are in the reciprocal axes of the conventional cell.", "The remaining notes are on the crystal's structure and ground state.", "Without a U, r²SCAN can turn an insulating sulfide or selenide with moments into a metal, as r²SCAN did GaV₄S₈ in our tests, though most such metals had no gap in HSE06 either.", "r²SCAN can give a metal moments that are too large, or that the real one lacks, and can choose the wrong order."], "caution": "Some of these results are doubtful; see the notes after them.", "values": {"has_imaginary_modes": false, "highest_frequency_cm-1": 382, "optical_frequencies_at_gamma_cm-1": [82, 86, 90, 91, 93, 101, 122, 123, 124, 189, 194, 207, 216, 219, 220, 222, 224, 236, 245, 247, 258, 265, 275, 279, 282, 283, 291, 292, 296, 298, 305, 319, 324, 327, 356, 361, 372, 376, 380], "frequencies_at_zone_boundary_cm-1": {"q = (1/2, 0, 1/2)": [49, 49, 70, 71, 90, 93, 97, 103, 113, 146, 147, 152, 165, 165, 169, 206, 210, 231, 236, 247, 251, 252, 252, 258, 259, 273, 276, 281, 286, 291, 297, 299, 301, 303, 325, 331, 338, 342, 346, 364, 373, 382], "q = (0, 1/2, 1/2)": [50, 51, 72, 75, 84, 87, 95, 104, 112, 151, 154, 156, 162, 165, 174, 200, 208, 220, 231, 238, 243, 246, 253, 268, 270, 272, 275, 281, 283, 283, 290, 295, 306, 313, 324, 330, 339, 345, 356, 356, 373, 381], "q = (0, 0, 1)": [61, 66, 66, 78, 90, 91, 105, 109, 149, 151, 152, 155, 156, 161, 161, 166, 211, 230, 234, 235, 252, 256, 259, 263, 268, 273, 276, 276, 277, 290, 295, 300, 307, 308, 325, 334, 342, 344, 348, 359, 366, 368], "q = (1/2, 1/2, 0)": [63, 63, 72, 72, 92, 92, 106, 106, 149, 149, 152, 152, 158, 158, 165, 165, 223, 223, 236, 236, 252, 252, 264, 264, 268, 268, 280, 280, 284, 284, 290, 290, 310, 310, 327, 327, 345, 345, 356, 356, 366, 366]}, "dispersion_cm-1": {"(ζ, 0, 0)": {"ζ = 0": [0, 0, 0, 82, 86, 90, 91, 93, 101, 122, 123, 124, 189, 194, 207, 216, 219, 220, 222, 224, 236, 245, 247, 258, 265, 275, 279, 282, 283, 291, 292, 296, 298, 305, 319, 324, 327, 356, 361, 372, 376, 380], "ζ = 1/2*": [46, 58, 69, 76, 89, 93, 97, 110, 122, 126, 133, 150, 151, 178, 195, 198, 202, 230, 237, 244, 245, 246, 252, 262, 269, 274, 282, 285, 286, 286, 297, 298, 300, 302, 328, 329, 335, 338, 355, 367, 367, 377], "ζ = 1": [61, 66, 66, 78, 90, 91, 105, 109, 149, 151, 152, 155, 156, 161, 161, 166, 211, 230, 234, 235, 252, 256, 259, 263, 268, 273, 276, 276, 277, 290, 295, 300, 307, 308, 325, 334, 342, 344, 348, 359, 366, 368]}, "(0, ζ, 0)": {"ζ = 0": [0, 0, 0, 82, 86, 90, 91, 93, 101, 122, 123, 124, 189, 194, 207, 216, 219, 220, 222, 224, 236, 245, 247, 258, 265, 275, 279, 282, 283, 291, 292, 296, 298, 305, 319, 324, 327, 356, 361, 372, 376, 380], "ζ = 1/2*": [46, 56, 74, 76, 83, 87, 104, 105, 124, 126, 132, 158, 159, 177, 193, 197, 201, 219, 221, 234, 243, 252, 258, 266, 272, 272, 275, 279, 284, 285, 286, 296, 304, 312, 324, 328, 341, 350, 353, 358, 374, 374], "ζ = 1": [61, 66, 66, 78, 90, 91, 105, 109, 149, 151, 152, 155, 156, 161, 161, 166, 211, 230, 234, 235, 252, 256, 259, 263, 268, 273, 276, 276, 277, 290, 295, 300, 307, 308, 325, 334, 342, 344, 348, 359, 366, 368]}, "(0, 0, ζ)": {"ζ = 0": [0, 0, 0, 82, 86, 90, 91, 93, 101, 122, 123, 124, 189, 194, 207, 216, 219, 220, 222, 224, 236, 245, 247, 258, 265, 275, 279, 282, 283, 291, 292, 296, 298, 305, 319, 324, 327, 356, 361, 372, 376, 380], "ζ = 1/2*": [43, 47, 74, 77, 85, 87, 100, 106, 106, 127, 133, 134, 178, 181, 193, 198, 218, 221, 227, 240, 244, 247, 249, 261, 270, 270, 276, 283, 284, 287, 296, 298, 299, 307, 323, 328, 330, 351, 356, 367, 372, 377], "ζ = 1": [61, 66, 66, 78, 90, 91, 105, 109, 149, 151, 152, 155, 156, 161, 161, 166, 211, 230, 234, 235, 252, 256, 259, 263, 268, 273, 276, 276, 277, 290, 295, 300, 307, 308, 325, 334, 342, 344, 348, 359, 366, 368]}}, "density_of_states": {"bin_width_cm-1": 20, "percent_of_modes": [0, 1, 3, 6, 6, 5, 5, 5, 4, 4, 4, 6, 7, 11, 11, 4, 7, 5, 7, 0]}, "mean_frequency_cm-1": 226, "mean_frequency_by_element_cm-1": {"Ag": 96, "Mn": 215, "Cr": 229, "S": 260}, "debye_temperature_of_the_mean_frequency_K": 433, "widest_gap_cm-1": 0, "zero_point_energy_meV_per_atom": 42.0, "vibrational_free_energy_meV_per_atom": {"50 K": 42, "100 K": 39, "200 K": 25, "298 K": 1, "600 K": -113, "1000 K": -322}, "vibrational_entropy_J_per_K_mol_atoms": {"50 K": 2.4, "100 K": 7.8, "200 K": 18.9, "298 K": 27.4, "600 K": 43.8, "1000 K": 56.3}, "isochoric_heat_capacity_J_per_K_mol_atoms": {"50 K": 4.6, "100 K": 11.8, "200 K": 19.7, "298 K": 22.3, "600 K": 24.2, "1000 K": 24.7}, "isochoric_specific_heat_at_298_K_J_per_g_K": 0.455, "mean_on_site_force_constant_N_per_m": {"Ag": 76, "Mn": 172, "Cr": 183, "S": 140}, "rms_displacement_along_one_axis_at_298_K_Å": {"Ag": 0.109, "Mn": 0.084, "Cr": 0.084, "S": 0.089}, "rms_displacement_along_one_axis_at_0_K_Å": {"Ag": 0.044, "Mn": 0.042, "Cr": 0.043, "S": 0.049}, "rms_displacement_by_axis_at_298_K_Å": {"Ag": {"a": 0.104, "b": 0.114, "c": 0.11}, "Mn": {"a": 0.083, "b": 0.086, "c": 0.084}, "Cr": {"a": 0.086, "b": 0.081, "c": 0.085}, "S": {"a": 0.09, "b": 0.088, "c": 0.09}}}, "structure": {"cell": {"a": 7.204, "b": 7.177, "c": 10.096}, "sites": [["Ag", "4e", 0, 0.25, 0.6218], ["Mn", "4c", 0.25, 0.25, 0.25], ["Cr", "4a", 0, 0, 0], ["S", "8h", 0, 0.0302, 0.2381], ["S", "8i", 0.2209, 0.25, 0.0156]], "relaxed_in": "r²SCAN", "starting_structure": "a guess, made by putting other elements into another crystal's structure, and relaxing or resizing it with learned potentials"}, "ground_state": {"method": "r²SCAN", "program": "dft", "energy_above_hull_meV_per_atom": 0, "magnetic_order": "ferromagnetic"}, "notes_on_the_results": {"notes": ["The zone's boundary is listed only where a wave doubles the cell. The softest mode there has 45% of its kinetic energy on Ag, 30% on S and 16% on Cr, and moves the atoms mostly along b. Ag moves furthest.", "The spectrum has no gap wider than 6 cm⁻¹.", "It's calculated as a metal, without LO–TO splitting, so if the real crystal has a gap, the top of each band of modes may be too low.", "The forces are those of its calculated ferromagnetic order at 0 K."]}, "run_times": {"this_property": ["r²SCAN single point, 65 runs (spin-polarised): from 16 s (14 atoms, 6×6×6 k-mesh) to 3.3 min (28 atoms, 108 k-points) on 16 vCPUs, summing to 1.8 h.", "phonopy, phonon spectrum and thermal properties from given force constants (14 atoms): 2 s on 4 vCPUs (AMD EPYC).", "phonopy, phonon density of states from given force constants (14 atoms): 2 s on 4 vCPUs (AMD EPYC).", "phonopy, phonon dispersion from given force constants (14 atoms): 1 s on 4 vCPUs (AMD EPYC).", "Together these used 29 vCPU-hours."]}}